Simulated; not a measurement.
{"film": "amorphous InGaZnO₄ of low density (4.75 g/cm³)", "defect": "one added Cl", "series": "Added Cl atoms in amorphous InGaZnO₄ of low density (4.75 g/cm³), from site to site", "method": "Plane-wave PAW DFT in our DFT code, at the one k-point (¼, ¼, ¼) and at the film's own fixed lattice. r²SCAN found the structures, with the middle of a smooth cutoff at 330 eV in the searches and then at 540 eV. HSE06, DD-PBE0 and HISS are single points at those structures, at 510 eV. DD-PBE0 has 1/ε∞ = 0.337 of exact exchange, by the film's calculated ε∞, and HISS is a double range-separated hybrid. An even number of electrons was relaxed without spin, and then tested for a lower magnetic state in r²SCAN, but not in the hybrids. \"HSE06, relaxed\" is no single point, but has each structure converged again in HSE06. At each charge DFT relaxed starting structures about the site. Where a first round of those gave a form of the wanted sort, with an even number of electrons, a learned potential proposed more. The lowest form of that sort was taken, which needn't be the lowest in the cell. Where hops were searched, it then settled, step by step, into any lower minimum that it reaches with its charge kept, either over less than 0.2 eV or, if that minimum is no hop away, by a way no higher than its lowest hop. The film wasn't annealed about it. Only the ion Cl⁻ was searched, between the film's atoms or in the place of an O that it pushes out. The first starts lay within about 3.5 Å of the chosen O, and were followed wherever they relaxed to. A hop moves the defect by over 1.5 Å, or changes which anions are bonded to each other. It keeps its charge all the way, and in r²SCAN has a barrier back of at least 0.15 eV. Ways on which the charge leaves for a band weren't aimed at, and don't count. A move of under 2.5 Å counts only if the ion both loses a metal and gains one. Changing places with an O was hardly searched. A hop may only cross the void that it's in, and leaving that can take several times as much, so the lowest doesn't show how mobile it is. A hop's barrier is r²SCAN's highest saddle over the start, with no zero-point energy or correction for images. Where it has several, those within 0.1 eV of that one were tested too, and some lower ones, as where its prefactor is large. Its rate adds the waiting time over any of them that lengthens the wait by a quarter or more in some method. An untested one may still be the slowest. A rate is along that one way, and counts no time in any minimum but the start. A hop's end may fall further. A single hop may be undone, so these aren't the activation energies of diffusion. Climbing-image nudged elastic bands (NEBs) ran towards the likeliest neighbouring minima. A saddle was sought at each hump, and any that converged was relaxed down both sides, until saddles, or NEBs with no hump, joined the two ends, or a few rounds had run. The lowest hops found are given, with each sort of end in turn. Rates are from harmonic transition-state theory with quantum modes and no thermal expansion, times Skodje and Truhlar's tunnelling factor for a parabolic barrier. A prefactor is one saddle's rate divided by exp(−barrier/kT), so it includes the zero-point energy, which the barrier leaves out. Every method's rate has r²SCAN's prefactor, in which any other mode within 15 cm⁻¹ of zero counts as 15. The modes are the whole cell's, at the lower cutoff. Structures and charges are r²SCAN's. A way that was still unjoined after a few rounds of NEBs was dropped, unless those put it under every joined hop, in which case more were run. In, Ga and Zn count as bonded to O, F or N within 2.65, 2.35 and 2.5 Å, and to Cl within 0.35 more. Two anions are bonded within 2.1 Å, or 2.3 with Cl. A metal's count of O leaves out an added O₂. Its bond to O is broken or made if it passes that length by 0.15 Å on both sides.", "film's_making": "The film is modelled by 8 cubic, periodic and stoichiometric cells of 168 atoms, with no surface and no hydrogen of their own. A learned potential cooled each from a melt, at 10 K/ps from 1,900 to 700 K, in a swollen box that it then released, which left it less dense, with wider voids. r²SCAN relaxed the cells to zero pressure, though a cube keeps a shear stress of about 1 GPa, and aged them: it put a vacancy (neutral, and +2) or a proton at each O, or a hydride beside each metal atom, relaxed, undid that and relaxed again, and kept any form that was over 0.04 eV lower with no O–O or metal–metal bond. A wider search can still find lower ones. A sputtered or ALD film isn't made so, and its structure may differ.", "known_errors": "At 14 sites of seven such defects in two compositions, r²SCAN's search was repeated with about twice the starts and paths. Two, of F and Cl in an O's place, found lower starts and hadn't ended. Of the others' 14 lowest barriers, eight stayed within 0.05 eV, and six fell, by 3 to 23%, so a lower hop is often missed. Converged again in cells four times as large, in r²SCAN at the lower cutoff, 13 barriers moved by 0.06 eV (root mean square; 4% of their mean), and one of them by about 20%. Another, which moves 26 atoms, didn't converge there. At the same structures, 94 r²SCAN barriers, none of them O₂'s, differed in VASP by 0.05 eV (root mean square; 4% of their mean), and the oxide ion's by 9%. Against the RPA at the same structures, 131 barriers of F, Cl, N₂ and the oxide ion differed by 8% in r²SCAN, 4% in HSE06, 5% in DD-PBE0 and 14% in HISS (root mean squares, over their mean of 1.3 eV). These defects' prefactors weren't tested, and nor was the harmonic approximation.", "lab_check": "We know of no measured barrier or rate that is surely this defect's, so these values are unchecked.", "cell": {"atoms": "In24 Ga24 Zn24 O96", "side_Å": 13.71, "film's_density_g/cm³": 4.75}, "site": "cell 4, site 97, an O that was chosen at random, apart from its cell's others", "charges": [{"charge": "−1", "start": {"it_is": "a chloride ion", "its_anions": [{"atom": "Cl", "its_metals_(and_how_many_O_each_has)": "Zn at 2.36 Å (4 O), In at 2.50 Å (4 O)", "Bader_charge_e": -0.63}]}, "search": "42 relaxations at neighbouring places, 29 NEBs and 19 saddles, some of which may be the same", "hops": [{"hop": "Cl moves to another place", "its_move_Å": 6.34, "its_metals": {"kept": "none", "lost": "InZn", "gained": "In2"}, "saddles_on_the_way": 3, "film's_change": {"furthest_move": "Cl by 6.34 Å", "move_over_0.5_Å": "1 Cl, 3 Zn, 3 O and 2 In", "bonds_broken": "1 In–O and 2 Zn–O", "bonds_made": "3 In–O and 4 Zn–O"}, "saddle": {"its_unstable_mode_moves_most": "Cl", "its_anions": [{"atom": "Cl", "its_metals_(and_how_many_O_each_has)": "In at 2.56 Å (4 O), In at 2.92 Å (4 O)", "Bader_charge_e": -0.68}], "atoms_within_3.5_Å_of_the_moving_Cl_xyz": "Cl 0.00 0.00 0.00; In 0.49 -2.30 1.02; In 2.73 0.30 0.99; O 2.42 -1.71 0.52; O 2.65 1.90 -0.30; O 0.52 -1.59 2.98", "imaginary_wavenumber_cm⁻¹": 38}, "end": {"it_is": "a chloride ion", "its_anions": [{"atom": "Cl", "its_metals_(and_how_many_O_each_has)": "In at 2.47 Å (4 O), In at 2.78 Å (4 O)", "Bader_charge_e": -0.65}]}, "end_over_the_start_eV": {"r²SCAN": 0.69, "HSE06": 0.87, "DD-PBE0": 0.87, "HISS": 0.87}, "barrier_eV": {"r²SCAN": 1.12, "HSE06": 1.33, "DD-PBE0": 1.39, "HISS": 1.44}, "barrier's_range_across_methods": {"eV": 0.32, "percent_of_their_mean": 24}, "zero-point_change_eV": -0.02, "rates": {"100 °C": {"prefactor_THz": 0.2, "log10_of_the_rate_per_second": {"r²SCAN": -3.8, "HSE06": -6.7, "DD-PBE0": -7.5, "HISS": -8.2}, "range_in_decades": 4.3}, "250 °C": {"prefactor_THz": 0.17, "log10_of_the_rate_per_second": {"r²SCAN": 0.4, "HSE06": -1.6, "DD-PBE0": -2.2, "HISS": -2.6}, "range_in_decades": 3.1}, "400 °C": {"prefactor_THz": 0.16, "log10_of_the_rate_per_second": {"r²SCAN": 2.8, "HSE06": 1.3, "DD-PBE0": 0.8, "HISS": 0.4}, "range_in_decades": 2.4}}, "notes": ["At the end, relaxing in HSE06 led to another structure, with a move of 0.9 Å, so that has no value."]}, {"hop": "Cl moves to another place", "its_move_Å": 5.93, "its_metals": {"kept": "none", "lost": "InZn", "gained": "InZn2"}, "saddles_on_the_way": 1, "film's_change": {"furthest_move": "Cl by 5.93 Å", "move_over_0.5_Å": "1 Cl, 1 In, 1 O and 1 Zn", "bonds_made": "1 In–O and 1 Zn–O"}, "saddle": {"its_unstable_mode_moves_most": "Cl", "its_anions": [{"atom": "Cl", "its_metals_(and_how_many_O_each_has)": "Zn at 2.36 Å (4 O), Zn at 2.63 Å (4 O)", "Bader_charge_e": -0.69}], "atoms_within_3.5_Å_of_the_moving_Cl_xyz": "Cl 0.00 0.00 0.00; Zn -2.20 0.69 0.51; Zn 0.33 -0.04 2.61; O -1.43 -0.55 -2.56; O -1.69 -0.01 2.47; O 2.44 -0.98 1.56; O -2.22 1.95 -1.11; O 1.28 1.66 2.40; Ga -1.59 1.23 -2.65; Zn -2.50 -1.81 -1.60", "imaginary_wavenumber_cm⁻¹": 34}, "end": {"it_is": "a chloride ion", "its_anions": [{"atom": "Cl", "its_metals_(and_how_many_O_each_has)": "Zn at 2.44 Å (3 O), Zn at 2.51 Å (4 O), In at 2.75 Å (4 O)", "Bader_charge_e": -0.69}]}, "end_over_the_start_eV": {"r²SCAN": 1.39, "HSE06": 1.63, "DD-PBE0": 1.65, "HISS": 1.71}, "barrier_eV": {"r²SCAN": 1.67, "HSE06": 1.82, "DD-PBE0": 1.8, "HISS": 1.8}, "barrier's_range_across_methods": {"eV": 0.15, "percent_of_their_mean": 8}, "zero-point_change_eV": -0.02, "rates": {"100 °C": {"prefactor_THz": 25.0, "log10_of_the_rate_per_second": {"r²SCAN": -9.2, "HSE06": -11.1, "DD-PBE0": -10.9, "HISS": -10.9}, "range_in_decades": 2.0}, "250 °C": {"prefactor_THz": 26.0, "log10_of_the_rate_per_second": {"r²SCAN": -2.7, "HSE06": -4.1, "DD-PBE0": -3.9, "HISS": -3.9}, "range_in_decades": 1.4}, "400 °C": {"prefactor_THz": 27.0, "log10_of_the_rate_per_second": {"r²SCAN": 0.9, "HSE06": -0.2, "DD-PBE0": 0.0, "HISS": -0.1}, "range_in_decades": 1.1}}}], "barriers_of_the_other_hops_that_were_found,_in_r²SCAN_at_the_lower_cutoff_eV": [2.42], "notes": ["While its hops were searched, it settled 0.12 eV under the first search's lowest form, in r²SCAN, and they start from there.", "At the start, relaxing in HSE06 led to another structure, with a move of 0.5 Å, so that has no value."]}], "note_on_the_runs": "A run of rough relaxations has up to four, with the time of all and the steps of the longest.", "run_times": ["rough r²SCAN relaxations of a search, in our DFT code, 12 runs (169 atoms): 264 to 4,300 s each on 4 vCPUs (AMD EPYC, Intel Xeon).", "rough r²SCAN bands, with their saddles and descents, in our DFT code, 29 runs (169 atoms): 361 to 6,986 s each on 4 vCPUs (AMD EPYC, Intel Xeon).", "r²SCAN saddle search and single point, in our DFT code, 2 runs (169 atoms): 338 to 756 s each on 8 vCPUs (AMD EPYC, Intel Xeon).", "single points in HSE06, DD-PBE0, HISS, with the search for lower states, in our DFT code, 4 runs (169 atoms): 44 to 55 s each on one H100.", "HSE06 saddle search and single point, in our DFT code, 2 runs (169 atoms): 38 to 43 s each on one H100.", "r²SCAN relaxation and single point, in our DFT code, 2 runs (169 atoms): 700 to 706 s each on 8 vCPUs (Intel Xeon).", "HSE06 relaxation and single point, in our DFT code, 2 runs (169 atoms): 27 s each on one H100.", "the whole cell's rough r²SCAN force constants, by finite differences, in our DFT code, 3 runs (169 atoms): 215 to 230 s each on one H100."]}